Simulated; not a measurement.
{"formula": "Rb6PoO6", "space_group": "R-3", "property": "effective masses", "method": {"name": "r²SCAN without spin–orbit coupling or phonons, as the bare bands' conductivity masses, averaged over each edge's carriers at 300 K", "program": "The DFT code and BoltzTraP2 26.3.1"}, "notes": ["A carrier's mass is the harmonic mean over directions.", "The distance to the next band is the least at one k-point, among the states within 0.1 eV of the edge.", "Spin–orbit coupling on its heavy atoms can change the masses markedly.", "Coordinates of k are in the reciprocal axes of the conventional cell.", "The remaining notes are on the crystal's structure and ground state.", "Nearly all the compounds of Po from which the hull is built are copies of like elements' compounds, so a missing competing phase is likelier than usual."], "caution": "Some of these results are doubtful; see the notes after them.", "values": {"electron_mass_mₑ": 0.55, "electron_masses_by_direction_mₑ": {"in the ab plane": 0.55, "along c": 0.56}, "electron_density_of_states_mass_mₑ": 0.53, "effective_density_of_conduction_states_at_300_K_per_cm3": 9.7e+18, "conduction_bottom_at": "Γ", "distance_to_the_next_conduction_band_eV": 1.77, "hole_mass_mₑ": 11, "hole_masses_by_direction_mₑ": {"in the ab plane": 9.1, "along c": 16}, "hole_density_of_states_mass_mₑ": 19, "effective_density_of_valence_states_at_300_K_per_cm3": 2.1e+21, "valence_top_at": "zone-boundary point k = (0.5, 0, 0.5)", "distance_to_the_next_valence_band_eV": 0.0}, "structure": {"cell": {"a": 10.456, "c": 8.807}, "sites": [["Rb", "18f", 0.0458, 0.2551, 0.6644], ["Po", "3a", 0, 0, 0], ["O", "18f", 0.0331, 0.1778, 0.1379]], "relaxed_in": "r²SCAN", "starting_structure": "a guess, made by putting other elements into another crystal's structure, with its cell estimated from like compounds, by learned potentials and a fit to DFT's volumes"}, "ground_state": {"method": "r²SCAN", "program": "dft", "energy_above_hull_meV_per_atom": 0, "magnetic_order": "none"}, "notes_on_the_results": {"notes": ["The remaining notes are on the crystal's structure and ground state.", "Spin–orbit coupling narrows the gap in r²SCAN little, if at all. In our tests on such compounds of Pb, Bi or Po, that gap was typically 20 to 30% narrower than HSE06's, which may itself be too wide."], "on_the_method": {"known_error": "We have no test on bands as narrow as its holes', whose masses depend strongly on the functional, and whose real carriers often hop as small polarons, while in our tests the electrons' masses of 12 semiconductors were 8% off HSE06's."}}, "run_times": {"this_property": ["r²SCAN single point with band energies (13 atoms, 54 k-points, bands at 34 k-points): 19 s on 4 vCPUs (Intel Xeon).", "r²SCAN single point with band energies, 4 runs (13 atoms, 54 k-points): from 26 s (bands at 260 k-points) to 53 s (bands at 320 k-points) on 16 vCPUs (Intel Xeon), summing to 2.4 min.", "BoltzTraP2, band interpolation and Boltzmann transport (13 atoms, 7 bands, 503 irreducible k-points): 6 s on 4 vCPUs (AMD EPYC).", "Together these used 39 vCPU-minutes."]}}